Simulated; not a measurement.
{"material": "P-3m1 Ag₂BaS₂(0001) on R3m MoS₂(0001)", "family": "junctions of semiconductors and insulators", "design": {"substrate": "MoS2 R3m", "film": "Ag2BaS2", "fit": 1}, "method": "One abrupt interface between two stoichiometric slabs in vacuum, at 0 K, with the film strained to the substrate. Indices are on the axes of each space group's standard setting. Each crystal was relaxed beforehand in r²SCAN+rVV10 in VASP. The learned potential PET-MAD ranked its faces and endings, and with D3 chose the arrangement, and but for magnetic metals and some other magnets set the film's thinning and inner displacements and each slab's far face, which DFT holds as they are. r²SCAN+rVV10 in our DFT code (PAW, 480 eV, dipole correction) relaxed up to 6 Å on each side of the interface, and the same atoms of each slab alone, for up to three pairs of endings. The values are those of the pair with the highest work of separation less the cost of its two cuts, which is the potential's less what the bare slabs gain in DFT. Band edges are those of the unstrained bulk crystals in HSE06, plus any spin–orbit shift from r²SCAN in VASP, lined up by the atoms' potentials in each slab's middle, and followed to the interface along any field there.", "check_against_measurements": {"summary": "The valence offsets were compared with published measurements on 103 pairs, whatever face was measured, and the conduction offsets on 40, many of them derived from measured gaps. They were 0.91 and 0.93 eV off (root mean square). Half of the valence offsets were within 0.38 eV, but 19 missed by over 1 eV, and the worst by 3.9 eV. Sorted afterwards, those with a face that is said to be made neutral by a partly filled plane, or with a warning of a field, did no better than predicting no change, and those with a gap of over 6 eV were about 1.2 eV off. The work and the dipole are unchecked. About a fifth of the library was added after this comparison: most of its magnets, ordered alloys and semimetals, every crystal of over 24 atoms, and those with Pr, Nd or a noble gas.", "properties": {"valence offset": {"bar": "missed, with a mean error in a change of 0.92 eV, against a bar of 0.35 and 1.76 for predicting no change", "least_change_taken_as_resolved": "0.95 eV"}, "conduction offset": {"bar": "missed, with a mean error in a change of 0.70 eV, against a bar of 0.35 and 1.42 for predicting no change", "least_change_taken_as_resolved": "0.95 eV"}}}, "known_limit": "Our DFT code often warns that a k-mesh, which is shifted off Γ, lacks the crystal's symmetry. For 107 bulk crystals with that warning, the HSE06 gaps were within 0.1 eV of VASP's. Its effect on the slabs is untested.", "warnings": ["Nothing tests how far the two crystals would react in time, or whether this interface could be grown. Other faces, endings or oxygen contents can give very different values."], "caution": "Some of these results are doubtful; see the notes after them.", "substrate": {"formula": "MoS2", "space_group": "R3m", "lattice_lengths_A": [3.178, 3.178, 18.608], "face": "(0001)", "cells_in_the_ending": 1, "outer_planes_before_relaxing": "S, Mo at 1.6 Å", "on_the_relaxed_bare_face": "each element's outermost atom lies at a depth of 0.0 Å for S and 1.6 Å for Mo", "hse06_gap_eV": 1.41, "r2scan_rvv10_gap_without_spin_orbit_coupling_eV": 1.02, "spin_orbit_coupling_included": true, "bare_ionisation_energy_eV": 5.74, "bare_electron_affinity_eV": 4.33}, "film": {"formula": "Ag2BaS2", "space_group": "P-3m1", "lattice_lengths_A": [4.353, 4.353, 7.203], "face": "(0001)", "cells_in_the_ending": 1, "outer_planes_before_relaxing": "Ag, S at 0.9 Å, Ba at 2.7 Å", "on_the_relaxed_bare_face": "each element's outermost atom lies at a depth of 0.0 Å for Ag, 0.5 Å for S and 2.5 Å for Ba", "note": "The lattice lengths are the unstrained crystal's, and the bare levels the strained film's.", "hse06_gap_eV": 1.99, "r2scan_rvv10_gap_without_spin_orbit_coupling_eV": 1.36, "spin_orbit_coupling_included": true, "bare_ionisation_energy_eV": 5.51, "bare_electron_affinity_eV": 3.52}, "fit": "4 cells of Ag₂BaS₂(0001) on 7 of MoS₂(0001), with [2-1-10] along [41-50], in 61.2 Å² and 164 atoms; the film is strained by −3.4% and −3.4% in the plane and +3.3% along its normal", "values": {"valence_offset_eV": 0.31, "conduction_offset_eV": 0.89, "work_of_separation_J_per_m2": 0.54, "shortest_distance_across_A": 2.58, "interface_dipole_eV": 0.09, "alignment": "staggered (type II), with the lower conduction edge in MoS₂ and the higher valence edge in Ag₂BaS₂"}, "standard_errors": {}, "definitions": {"valence_offset_eV": "The film's valence edge less the substrate's.", "conduction_offset_eV": "The film's conduction edge less the substrate's.", "work_of_separation_J_per_m2": "The energy to part the interface into two relaxed slabs, with the film still strained.", "shortest_distance_across_A": "The shortest distance between an atom of the substrate and one of the film.", "interface_dipole_eV": "How far joining raises the film's levels against the substrate's, from where a common vacuum level puts them."}, "search": ["the learned potential PET-MAD, with D3's dispersion, relaxed 32 placings, and has a work of separation of 0.64 J/m² for this one", "MoS₂ ends, before relaxing and in one cell of its face, in S, Mo at 1.6 Å", "Ag₂BaS₂ ends, before relaxing and in one cell of its face, in Ag, S at 0.9 Å, Ba at 2.7 Å"], "other_endings": [], "bonding": "shortest distance across 2.58 Å (Ag–S, the film's atom first); contacts within 1.17 times their covalent radii and 0.7 Å of both atoms' shortest: Ag–S 1.6 per nm² at 2.58 Å", "structure": {"cell_A": [[-1.589, 8.256, 0.0], [-6.355, -5.504, 0.0], [0.0, 0.0, 64.8]], "symbols": "S Mo S S Mo S S Mo S S Mo S S Mo S S Mo S S Mo S S Mo S S Mo S S Mo S S Mo S S Mo S S Mo S S Mo S S Mo S S Mo S S Mo S S Mo S S Mo S S Mo S S Mo S S Mo S S Mo S S Mo S S Mo S S Mo S S Mo S S Mo S Ag S Ba S Ag Ag S Ba S Ag Ag S Ba S Ag Ag S Ba S Ag Ag S Ba S Ag Ag S Ba S Ag Ag S Ba S Ag Ag S Ba S Ag Ag S Ba S Ag Ag S Ba S Ag Ag S Ba S Ag Ag S Ba S Ag Ag S Ba S Ag Ag S Ba S Ag Ag S Ba S Ag Ag S Ba S Ag", "substrate_atoms": 84, "positions_from_the_learned_potential_A": [[-3.18, -1.83, 6.51], [-3.18, 0.01, 8.07], [-3.18, -1.82, 9.62], [-4.77, -2.75, 12.66], [-4.77, -0.92, 14.21], [-4.77, -2.75, 15.77], [-4.77, -0.92, 18.86], [-3.18, -1.83, 20.41], [-4.77, -0.92, 21.97], [-3.17, -1.83, 24.98], [-3.17, 0.0, 26.53], [-3.16, -1.82, 28.08], [-4.77, 0.93, 6.51], [-4.77, 2.76, 8.07], [-4.77, 0.93, 9.62], [-6.36, 0.0, 12.66], [-6.36, 1.83, 14.21], [-6.36, 0.0, 15.77], [-6.36, 1.83, 18.86], [-4.77, 0.92, 20.41], [-6.36, 1.83, 21.97], [-4.76, 0.92, 24.98], [-4.75, 2.75, 26.54], [-4.76, 0.91, 28.09], [-1.59, 0.93, 6.51], [-1.59, 2.76, 8.07], [-1.59, 0.93, 9.62], [-3.18, 0.0, 12.66], [-3.18, 1.83, 14.21], [-3.18, 0.0, 15.77], [-3.18, 1.83, 18.86], [-1.59, 0.92, 20.41], [-3.18, 1.83, 21.97], [-1.58, 0.92, 24.98], [-1.58, 2.76, 26.53], [-1.59, 0.93, 28.08], [-3.18, 3.68, 6.51], [-3.18, 5.51, 8.07], [-3.18, 3.68, 9.62], [-4.77, 2.75, 12.66], [-4.77, 4.59, 14.21], [-4.77, 2.75, 15.77], [-4.77, 4.59, 18.86], [-3.18, 3.67, 20.41], [-4.77, 4.59, 21.97], [-3.17, 3.67, 24.98], [-3.17, 5.51, 26.53], [-3.17, 3.67, 28.1], [-6.36, 3.68, 6.51], [-4.77, -2.74, 8.07], [-6.36, 3.68, 9.62], [-0.0, 0.0, 12.66], [-6.36, -3.67, 14.21], [-7.94, 2.75, 15.77], [-6.36, -3.67, 18.86], [-6.36, 3.67, 20.41], [-6.36, -3.67, 21.97], [-6.34, 3.67, 24.99], [-4.76, -2.74, 26.54], [-6.35, 3.68, 28.09], [-6.36, -1.83, 6.51], [-6.36, 0.01, 8.07], [-6.36, -1.82, 9.62], [-1.59, 2.75, 12.66], [-1.59, 4.59, 14.21], [-1.59, 2.75, 15.77], [-1.59, 4.59, 18.86], [-6.36, -1.83, 20.41], [-1.59, 4.59, 21.97], [-6.35, -1.83, 24.98], [-6.35, 0.0, 26.53], [-6.34, -1.83, 28.1], [-1.59, 6.43, 6.51], [-0.0, 0.01, 8.07], [-1.59, 6.43, 9.62], [-3.18, 5.5, 12.66], [-1.59, -0.92, 14.21], [-3.18, 5.5, 15.77], [-1.59, -0.92, 18.86], [-1.59, 6.42, 20.41], [-1.59, -0.92, 21.97], [-1.58, 6.43, 24.98], [-6.35, -5.5, 26.54], [-1.59, 6.44, 28.1], [-3.96, -2.18, 58.29], [-5.55, -0.34, 57.73], [-6.34, -2.63, 55.74], [-3.96, -2.18, 53.84], [-5.55, -0.34, 52.9], [-3.96, -2.18, 51.13], [-5.55, -0.34, 50.2], [-6.34, -2.63, 48.29], [-3.96, -2.18, 46.38], [-5.55, -0.34, 45.46], [-3.96, -2.18, 43.69], [-5.55, -0.34, 42.76], [-6.34, -2.63, 40.85], [-3.96, -2.18, 38.94], [-5.55, -0.34, 38.01], [-3.96, -2.18, 36.25], [-5.55, -0.34, 35.34], [-6.35, -2.64, 33.38], [-3.97, -2.18, 31.51], [-5.55, -0.34, 30.7], [-4.76, 1.95, 58.29], [-6.34, 3.78, 57.73], [-7.14, 1.49, 55.74], [-4.75, 1.95, 53.84], [-6.35, 3.79, 52.9], [-4.76, 1.95, 51.13], [-6.34, 3.79, 50.2], [-7.14, 1.49, 48.29], [-4.76, 1.95, 46.38], [-6.35, 3.79, 45.46], [-4.76, 1.95, 43.69], [-6.34, 3.79, 42.76], [-7.14, 1.49, 40.85], [-4.76, 1.95, 38.94], [-6.35, 3.79, 38.01], [-4.76, 1.95, 36.25], [-6.34, 3.78, 35.34], [-7.13, 1.49, 33.37], [-4.75, 1.95, 31.51], [-6.34, 3.78, 30.69], [-0.78, 0.57, 58.29], [-2.37, 2.41, 57.73], [-3.16, 0.12, 55.74], [-0.78, 0.58, 53.84], [-2.37, 2.41, 52.9], [-0.78, 0.58, 51.13], [-2.37, 2.41, 50.2], [-3.17, 0.12, 48.29], [-0.78, 0.58, 46.38], [-2.37, 2.41, 45.46], [-0.78, 0.58, 43.69], [-2.37, 2.41, 42.76], [-3.17, 0.12, 40.85], [-0.78, 0.58, 38.94], [-2.37, 2.41, 38.01], [-0.78, 0.58, 36.25], [-2.37, 2.41, 35.34], [-3.16, 0.11, 33.38], [-0.78, 0.57, 31.51], [-2.38, 2.4, 30.7], [-1.58, 4.7, 58.29], [-3.16, 6.54, 57.73], [-3.96, 4.24, 55.74], [-1.58, 4.7, 53.84], [-3.17, 6.54, 52.9], [-1.58, 4.7, 51.13], [-3.17, 6.54, 50.2], [-3.96, 4.25, 48.29], [-1.58, 4.7, 46.38], [-3.17, 6.54, 45.46], [-1.58, 4.7, 43.69], [-3.17, 6.54, 42.76], [-3.96, 4.25, 40.85], [-1.58, 4.7, 38.94], [-3.17, 6.54, 38.01], [-1.58, 4.7, 36.25], [-3.16, 6.54, 35.34], [-3.96, 4.25, 33.37], [-1.58, 4.7, 31.48], [-3.18, 6.54, 30.72]], "relaxed_positions_A": [[-3.18, -1.83, 6.51], [-3.18, 0.01, 8.07], [-3.18, -1.82, 9.62], [-4.77, -2.75, 12.66], [-4.77, -0.92, 14.21], [-4.77, -2.75, 15.77], [-4.77, -0.92, 18.86], [-3.18, -1.83, 20.41], [-4.77, -0.92, 21.97], [-3.17, -1.83, 25.01], [-3.17, 0.0, 26.56], [-3.16, -1.82, 28.12], [-4.77, 0.93, 6.51], [-4.77, 2.76, 8.07], [-4.77, 0.93, 9.62], [-6.36, 0.0, 12.66], [-6.36, 1.83, 14.21], [-6.36, 0.0, 15.77], [-6.36, 1.83, 18.86], [-4.77, 0.92, 20.41], [-6.36, 1.83, 21.97], [-4.76, 0.92, 25.02], [-4.76, 2.75, 26.58], [-4.76, 0.9, 28.13], [-1.59, 0.93, 6.51], [-1.59, 2.76, 8.07], [-1.59, 0.93, 9.62], [-3.18, 0.0, 12.66], [-3.18, 1.83, 14.21], [-3.18, 0.0, 15.77], [-3.18, 1.83, 18.86], [-1.59, 0.92, 20.41], [-3.18, 1.83, 21.97], [-1.58, 0.93, 25.01], [-1.58, 2.76, 26.57], [-1.59, 0.93, 28.12], [-3.18, 3.68, 6.51], [-3.18, 5.51, 8.07], [-3.18, 3.68, 9.62], [-4.77, 2.75, 12.66], [-4.77, 4.59, 14.21], [-4.77, 2.75, 15.77], [-4.77, 4.59, 18.86], [-3.18, 3.67, 20.41], [-4.77, 4.59, 21.97], [-3.17, 3.67, 25.02], [-3.17, 5.51, 26.57], [-3.17, 3.67, 28.14], [-6.36, 3.68, 6.51], [-4.77, -2.74, 8.07], [-6.36, 3.68, 9.62], [0.0, 0.0, 12.66], [-6.36, -3.67, 14.21], [-7.94, 2.75, 15.77], [-6.36, -3.67, 18.86], [-6.36, 3.67, 20.41], [-6.36, -3.67, 21.97], [-6.35, 3.67, 25.03], [-4.76, -2.74, 26.58], [-6.35, 3.68, 28.13], [-6.36, -1.83, 6.51], [-6.36, 0.01, 8.07], [-6.36, -1.82, 9.62], [-1.59, 2.75, 12.66], [-1.59, 4.59, 14.21], [-1.59, 2.75, 15.77], [-1.59, 4.59, 18.86], [-6.36, -1.83, 20.41], [-1.59, 4.59, 21.97], [-6.34, -1.83, 25.02], [-6.35, 0.0, 26.57], [-6.34, -1.83, 28.13], [-1.59, 6.43, 6.51], [-0.0, 0.01, 8.07], [-1.59, 6.43, 9.62], [-3.18, 5.5, 12.66], [-1.59, -0.92, 14.21], [-3.18, 5.5, 15.77], [-1.59, -0.92, 18.86], [-1.59, 6.42, 20.41], [-1.59, -0.92, 21.97], [-1.58, 6.43, 25.02], [-6.35, -5.5, 26.58], [-1.59, 6.43, 28.13], [-3.96, -2.18, 58.28], [-5.55, -0.35, 57.72], [-6.34, -2.64, 55.73], [-3.96, -2.18, 53.83], [-5.55, -0.34, 52.89], [-3.96, -2.18, 51.12], [-5.55, -0.34, 50.19], [-6.34, -2.64, 48.28], [-3.96, -2.18, 46.37], [-5.55, -0.34, 45.45], [-3.96, -2.18, 43.68], [-5.55, -0.34, 42.75], [-6.34, -2.64, 40.84], [-3.96, -2.18, 38.93], [-5.55, -0.34, 38.0], [-3.96, -2.18, 36.24], [-5.55, -0.34, 35.32], [-6.35, -2.64, 33.41], [-3.97, -2.19, 31.48], [-5.53, -0.34, 30.76], [-4.76, 1.95, 58.28], [-6.34, 3.78, 57.72], [-7.14, 1.49, 55.73], [-4.75, 1.95, 53.83], [-6.35, 3.78, 52.89], [-4.76, 1.95, 51.12], [-6.34, 3.78, 50.19], [-7.14, 1.49, 48.28], [-4.76, 1.95, 46.37], [-6.35, 3.78, 45.45], [-4.76, 1.95, 43.68], [-6.34, 3.78, 42.75], [-7.14, 1.49, 40.84], [-4.76, 1.95, 38.93], [-6.35, 3.78, 38.0], [-4.76, 1.95, 36.24], [-6.34, 3.79, 35.31], [-7.14, 1.49, 33.41], [-4.76, 1.96, 31.49], [-6.34, 3.79, 30.7], [-0.78, 0.57, 58.28], [-2.37, 2.41, 57.72], [-3.16, 0.12, 55.73], [-0.78, 0.57, 53.83], [-2.38, 2.41, 52.89], [-0.78, 0.57, 51.12], [-2.37, 2.41, 50.19], [-3.17, 0.12, 48.28], [-0.78, 0.57, 46.37], [-2.38, 2.41, 45.45], [-0.78, 0.57, 43.68], [-2.37, 2.41, 42.75], [-3.17, 0.12, 40.84], [-0.78, 0.57, 38.93], [-2.38, 2.41, 38.0], [-0.78, 0.57, 36.24], [-2.37, 2.41, 35.32], [-3.17, 0.12, 33.42], [-0.78, 0.57, 31.48], [-2.38, 2.4, 30.77], [-1.58, 4.7, 58.28], [-3.17, 6.53, 57.72], [-3.96, 4.24, 55.73], [-1.58, 4.7, 53.83], [-3.17, 6.54, 52.89], [-1.58, 4.7, 51.12], [-3.17, 6.54, 50.19], [-3.96, 4.24, 48.28], [-1.58, 4.7, 46.37], [-3.17, 6.54, 45.45], [-1.58, 4.7, 43.68], [-3.17, 6.54, 42.75], [-3.96, 4.24, 40.84], [-1.58, 4.7, 38.93], [-3.17, 6.54, 38.0], [-1.58, 4.7, 36.24], [-3.17, 6.54, 35.32], [-3.96, 4.25, 33.41], [-1.58, 4.7, 31.43], [-3.17, 6.55, 30.76]], "largest_force_eV_per_A": 0.02}, "notes_on_the_results": {"warnings": ["The slab of Ag₂BaS₂ carries a field, by which its levels are put 0.12 eV higher at the interface than in its middle. The values are less sure for that."]}, "run_times": ["structure search with the learned potential PET-MAD and D3 (164 atoms): 163 s on 16 vCPUs (AMD EPYC).", "r²SCAN+rVV10 potentials and edges of a bulk crystal in our DFT code, 2 runs (3 to 5 atoms): 6 to 9 s each on 16 vCPUs (AMD EPYC).", "HSE06 band edges of a bulk crystal in our DFT code, 2 runs (3 to 5 atoms): 7 to 17 s each on 16 vCPUs (AMD EPYC).", "r²SCAN+rVV10 relaxation of a slab in our DFT code, 3 runs (80 to 164 atoms): 31 to 346 s each on 16 vCPUs (AMD EPYC).", "r²SCAN+rVV10 single point of a slab in our DFT code (164 atoms): 459 s on 60 vCPUs (Intel Xeon).", "r²SCAN+rVV10 single point of a slab in our DFT code, 2 runs (80 to 84 atoms): 67 to 73 s each on 16 vCPUs (AMD EPYC, Intel Xeon)."]}